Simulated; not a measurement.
{"series": "The slip by 1/2[1 -1 1] on (1 1 0) in B2 RuAl, by biaxial strain", "what_changes": "the biaxial strain", "about": "These values are gathered from the members' own records, and the series may have further members that aren't given here. A pair of members is compared in the methods that have both. The methods disagree on it if two put it in opposite orders, each by more than any stated margin, and it's otherwise too close to tell if one is within that margin. Signs are counted likewise. A percentage is null where the mean size is within the margin. Agreement between methods doesn't show that they're right.", "quantities": [{"quantity": "the highest energy on the straight path, in mJ/m²", "methods_and_checks": [{"for": ["−2% of biaxial strain", "+2% of biaxial strain"], "about": "r²SCAN relaxed a member in the DFT code, with plane waves and PAW, and any other functional is a single point on that structure, scaled to its own volume but for HSE06 and TASK. The strain lies in the fault's plane, and the crystal is free along the normal. The energy of slip hasn't been checked against measurements. The effect of strain or of carriers hasn't been checked against measurements."}, {"for": ["none"], "about": "r²SCAN relaxed a member in the DFT code, with plane waves and PAW, and any other functional is a single point on that structure, scaled to its own volume but for HSE06 and TASK. The energy of slip hasn't been checked against measurements."}], "members": [{"member": "−2% of biaxial strain", "note": "r²SCAN gave atoms moments of up to 0.25 μB, though the host isn't a magnet. It tends to overstate metals' magnetism.", "r2SCAN": 1147.0, "PBEsol": 1136.0, "RPBE": 1020.0, "LDA": 1177.0}, {"member": "none", "note": "r²SCAN gave atoms moments of up to 0.28 μB, though the host isn't a magnet. It tends to overstate metals' magnetism.", "r2SCAN": 1125.0, "PBEsol": 1110.0, "RPBE": 998.0, "LDA": 1151.0}, {"member": "+2% of biaxial strain", "note": "r²SCAN gave atoms moments of up to 0.32 μB, though the host isn't a magnet. It tends to overstate metals' magnetism.", "r2SCAN": 1087.0, "PBEsol": 1069.0, "RPBE": 964.0, "LDA": 1109.0}], "agreement": {"margin": 5.0, "all methods": {"on_each_member's_sign": {"agree": 3, "disagree": 0}, "on_each_pair's_order": {"agree": 3, "disagree": 0}}, "PBEsol against r2SCAN": {"on_each_member's_sign": {"agree": 3, "disagree": 0}, "on_each_pair's_order": {"agree": 3, "disagree": 0}, "mean_difference": -14.7, "mean_absolute_difference_as_percent_of_the_mean_size": 1.3, "mean_absolute_difference_in_changes_between_members_as_percent_of_their_mean_size": 11.7}, "RPBE against r2SCAN": {"on_each_member's_sign": {"agree": 3, "disagree": 0}, "on_each_pair's_order": {"agree": 3, "disagree": 0}, "mean_difference": -126.0, "mean_absolute_difference_as_percent_of_the_mean_size": 11.2, "mean_absolute_difference_in_changes_between_members_as_percent_of_their_mean_size": 6.7}, "LDA against r2SCAN": {"on_each_member's_sign": {"agree": 3, "disagree": 0}, "on_each_pair's_order": {"agree": 3, "disagree": 0}, "mean_difference": 26.0, "mean_absolute_difference_as_percent_of_the_mean_size": 2.3, "mean_absolute_difference_in_changes_between_members_as_percent_of_their_mean_size": 13.3}}}, {"quantity": "the highest energy on the path that relaxes sideways, in mJ/m²", "methods_and_checks": [{"for": ["−2% of biaxial strain", "+2% of biaxial strain"], "about": "r²SCAN relaxed a member in the DFT code, with plane waves and PAW, and any other functional is a single point on that structure, scaled to its own volume but for HSE06 and TASK. The strain lies in the fault's plane, and the crystal is free along the normal. The energy of slip hasn't been checked against measurements. The effect of strain or of carriers hasn't been checked against measurements."}, {"for": ["none"], "about": "r²SCAN relaxed a member in the DFT code, with plane waves and PAW, and any other functional is a single point on that structure, scaled to its own volume but for HSE06 and TASK. The energy of slip hasn't been checked against measurements."}], "members": [{"member": "−2% of biaxial strain", "note": "r²SCAN gave atoms moments of up to 0.25 μB, though the host isn't a magnet. It tends to overstate metals' magnetism.", "r2SCAN": 985.0, "PBEsol": 1000.0, "RPBE": 884.0, "LDA": 1020.0}, {"member": "none", "note": "r²SCAN gave atoms moments of up to 0.28 μB, though the host isn't a magnet. It tends to overstate metals' magnetism.", "r2SCAN": 1005.0, "PBEsol": 1005.0, "RPBE": 894.0, "LDA": 1030.0}, {"member": "+2% of biaxial strain", "note": "r²SCAN gave atoms moments of up to 0.32 μB, though the host isn't a magnet. It tends to overstate metals' magnetism.", "r2SCAN": 994.0, "PBEsol": 982.0, "RPBE": 878.0, "LDA": 1009.0}], "agreement": {"margin": 5.0, "all methods": {"on_each_member's_sign": {"agree": 3, "disagree": 0}, "on_each_pair's_order": {"agree": 1, "disagree": 1, "too_close_to_tell": 1}}, "PBEsol against r2SCAN": {"on_each_member's_sign": {"agree": 3, "disagree": 0}, "on_each_pair's_order": {"agree": 1, "disagree": 1, "too_close_to_tell": 1}, "mean_difference": 1.0, "mean_absolute_difference_as_percent_of_the_mean_size": 0.9, "mean_absolute_difference_in_changes_between_members_as_percent_of_their_mean_size": 135.0}, "RPBE against r2SCAN": {"on_each_member's_sign": {"agree": 3, "disagree": 0}, "on_each_pair's_order": {"agree": 2, "disagree": 1}, "mean_difference": -109.0, "mean_absolute_difference_as_percent_of_the_mean_size": 11.0, "mean_absolute_difference_in_changes_between_members_as_percent_of_their_mean_size": 75.0}, "LDA against r2SCAN": {"on_each_member's_sign": {"agree": 3, "disagree": 0}, "on_each_pair's_order": {"agree": 2, "disagree": 1}, "mean_difference": 25.0, "mean_absolute_difference_as_percent_of_the_mean_size": 2.5, "mean_absolute_difference_in_changes_between_members_as_percent_of_their_mean_size": 100.0}}}]}